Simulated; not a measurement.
{"material": "P4₂/mmc PtS(110) on P-3m1 BaMg₂Sb₂(10-11)", "family": "junctions of semiconductors and insulators", "design": {"substrate": "BaMg2Sb2", "film": "PtS", "fit": 1}, "method": "One abrupt interface between two stoichiometric slabs in vacuum, at 0 K, with the film strained to the substrate. Indices are on the axes of each space group's standard setting. Each crystal was relaxed beforehand in r²SCAN+rVV10 in VASP. The learned potential PET-MAD ranked its faces and endings, and with D3 chose the arrangement, and but for magnetic metals and some other magnets set the film's thinning and inner displacements and each slab's far face, which DFT holds as they are. r²SCAN+rVV10 in our DFT code (PAW, 480 eV, dipole correction) relaxed up to 6 Å on each side of the interface, and the same atoms of each slab alone, for up to three pairs of endings. The values are those of the pair with the highest work of separation less the cost of its two cuts, which is the potential's less what the bare slabs gain in DFT. Band edges are those of the unstrained bulk crystals in HSE06, plus any spin–orbit shift from r²SCAN in VASP, lined up by the atoms' potentials in each slab's middle, and followed to the interface along any field there.", "check_against_measurements": {"summary": "The valence offsets were compared with published measurements on 103 pairs, whatever face was measured, and the conduction offsets on 40, many of them derived from measured gaps. They were 0.91 and 0.93 eV off (root mean square). Half of the valence offsets were within 0.38 eV, but 19 missed by over 1 eV, and the worst by 3.9 eV. Sorted afterwards, those with a face that is said to be made neutral by a partly filled plane, or with a warning of a field, did no better than predicting no change, and those with a gap of over 6 eV were about 1.2 eV off. The work and the dipole are unchecked. About a fifth of the library was added after this comparison: most of its magnets, ordered alloys and semimetals, every crystal of over 24 atoms, and those with Pr, Nd or a noble gas.", "properties": {"valence offset": {"bar": "missed, with a mean error in a change of 0.92 eV, against a bar of 0.35 and 1.76 for predicting no change", "least_change_taken_as_resolved": "0.95 eV"}, "conduction offset": {"bar": "missed, with a mean error in a change of 0.70 eV, against a bar of 0.35 and 1.42 for predicting no change", "least_change_taken_as_resolved": "0.95 eV"}}}, "warnings": ["Nothing tests whether the two crystals would react, or whether this interface could be grown. Other faces, endings or oxygen contents can give very different values."], "caution": "Some of these results are doubtful; see the notes after them.", "substrate": {"formula": "BaMg2Sb2", "space_group": "P-3m1", "lattice_lengths_A": [4.776, 4.776, 8.149], "face": "(10-11)", "cells_in_the_ending": 1, "outer_planes_before_relaxing": "Mg, BaSb at 1.0 Å, Sb at 1.3 Å, Mg at 2.1 Å", "hse06_gap_eV": 1.17, "r2scan_rvv10_gap_without_spin_orbit_coupling_eV": 1.16, "spin_orbit_coupling_included": true, "bare_ionisation_energy_eV": 3.87, "bare_electron_affinity_eV": 2.7}, "film": {"formula": "PtS", "space_group": "P4_2/mmc", "lattice_lengths_A": [3.476, 3.476, 6.121], "face": "(110)", "cells_in_the_ending": 1, "outer_planes_before_relaxing": "Pt, S₂ at 1.2 Å, Pt₂ at 2.5 Å", "note": "The lattice lengths are the unstrained crystal's, and the bare levels the strained film's.", "hse06_gap_eV": 1.57, "r2scan_rvv10_gap_without_spin_orbit_coupling_eV": 0.8, "spin_orbit_coupling_included": true, "bare_ionisation_energy_eV": 6.23, "bare_electron_affinity_eV": 4.66}, "fit": "3 cells of PtS(110) on 2 of BaMg₂Sb₂(10-11), with [1-10] along [1-210], in 87.3 Å² and 168 atoms; the film is strained by −0.5% and −2.9% in the plane and +2.8% along its normal", "values": {"valence_offset_eV": -0.68, "conduction_offset_eV": -0.28, "work_of_separation_J_per_m2": 1.52, "shortest_distance_across_A": 2.39, "interface_dipole_eV": 1.68, "alignment": "staggered (type II), with the lower conduction edge in PtS and the higher valence edge in BaMg₂Sb₂"}, "standard_errors": {}, "definitions": {"valence_offset_eV": "The film's valence edge less the substrate's.", "conduction_offset_eV": "The film's conduction edge less the substrate's.", "work_of_separation_J_per_m2": "The energy to part the interface into two relaxed slabs, with the film still strained.", "shortest_distance_across_A": "The shortest distance between an atom of the substrate and one of the film.", "interface_dipole_eV": "How far joining raises the film's levels against the substrate's, from where a common vacuum level puts them."}, "search": ["the learned potential PET-MAD, with D3's dispersion, relaxed 32 placings, and has a work of separation of 1.62 J/m² for this one", "BaMg₂Sb₂ ends, before relaxing and in one cell of its face, in Mg, BaSb at 1.0 Å, Sb at 1.3 Å, Mg at 2.1 Å", "PtS ends, before relaxing and in one cell of its face, in Pt, S₂ at 1.2 Å, Pt₂ at 2.5 Å"], "other_endings": [], "bonding": "shortest distance across 2.39 Å (S–Mg, the film's atom first); contacts within 1.17 times their covalent radii and 0.7 Å of both atoms' shortest: S–Mg 4.6 per nm² at 2.39–2.69 Å, Pt–Sb 5.7 per nm² at 2.55–2.79 Å, Pt–Mg 8.0 per nm² at 2.67–3.19 Å, S–Ba 4.6 per nm² at 3.06–3.35 Å, Pt–Ba 1.1 per nm² at 3.36 Å", "structure": {"cell_A": [[4.776, 0.0, 0.0], [0.0, 18.277, 0.0], [0.0, 0.0, 56.0]], "symbols": "Mg Sb Ba Sb Mg Mg Sb Ba Sb Mg Mg Sb Ba Sb Mg Mg Sb Ba Sb Mg Mg Sb Ba Sb Mg Mg Sb Ba Sb Mg Mg Sb Ba Sb Mg Mg Sb Ba Sb Mg Mg Sb Ba Sb Mg Mg Sb Ba Sb Mg Mg Sb Ba Sb Mg Mg Sb Ba Sb Mg Pt S S Pt Pt S S Pt Pt S S Pt Pt S S Pt Pt S S Pt Pt S S Pt Pt S S Pt Pt S S Pt Pt S S Pt Pt S S Pt Pt S S Pt Pt S S Pt Pt S S Pt Pt S S Pt Pt S S Pt Pt S S Pt Pt S S Pt Pt S S Pt Pt S S Pt Pt S S Pt Pt S S Pt Pt S S Pt Pt S S Pt Pt S S Pt Pt S S Pt Pt S S Pt Pt S S Pt", "substrate_atoms": 60, "positions_from_the_learned_potential_A": [[2.39, 4.94, 6.76], [0.0, 6.35, 7.12], [2.39, 8.93, 7.34], [2.39, 2.32, 7.6], [0.0, 3.67, 8.5], [0.0, 6.78, 9.99], [2.39, 8.21, 10.8], [2.39, 1.65, 11.06], [4.78, 4.23, 11.3], [2.39, 5.63, 12.14], [2.39, 8.68, 13.68], [2.39, 0.95, 14.51], [0.0, 3.52, 14.75], [2.39, 6.1, 14.99], [0.0, 7.5, 15.82], [2.39, 1.41, 17.37], [0.0, 2.82, 18.2], [2.39, 5.39, 18.44], [4.78, 7.97, 18.68], [0.0, 0.24, 19.51], [4.78, 3.29, 21.06], [2.39, 4.69, 21.89], [0.02, 7.3, 22.15], [0.05, 0.68, 22.36], [2.44, 2.11, 23.06], [1.8, 4.96, 24.77], [4.17, 6.44, 25.28], [0.27, 18.23, 25.97], [2.75, 2.54, 25.84], [1.82, 3.14, 28.32], [0.0, 14.08, 6.76], [2.39, 15.48, 7.12], [0.0, 18.07, 7.34], [0.0, 11.46, 7.6], [2.39, 12.81, 8.5], [2.39, 15.92, 9.99], [0.0, 17.35, 10.8], [0.0, 10.79, 11.06], [2.39, 13.36, 11.3], [0.0, 14.77, 12.14], [4.78, 17.82, 13.68], [0.0, 10.09, 14.51], [2.39, 12.66, 14.75], [4.78, 15.24, 14.99], [2.39, 16.64, 15.82], [4.78, 10.55, 17.37], [2.39, 11.96, 18.2], [-0.0, 14.53, 18.44], [2.39, 17.11, 18.68], [2.39, 9.38, 19.51], [2.39, 12.42, 21.06], [0.0, 13.83, 21.89], [2.42, 16.4, 22.15], [2.42, 9.86, 22.38], [0.04, 11.18, 23.13], [0.04, 14.14, 24.78], [2.44, 15.59, 25.49], [1.84, 8.27, 27.14], [0.59, 11.52, 26.01], [1.73, 13.91, 27.8], [2.78, 13.34, 49.24], [4.61, 12.08, 49.11], [4.17, 8.99, 49.11], [0.7, 13.75, 47.7], [3.26, 10.65, 47.83], [2.07, 12.25, 46.5], [1.96, 9.24, 46.52], [3.23, 13.82, 45.29], [0.85, 10.78, 45.23], [4.4, 12.3, 44.0], [4.41, 9.26, 44.0], [0.82, 13.83, 42.74], [3.21, 10.78, 42.74], [2.02, 12.3, 41.47], [2.02, 9.26, 41.48], [3.21, 13.83, 40.21], [0.82, 10.78, 40.21], [4.4, 12.3, 38.94], [4.41, 9.26, 38.95], [0.82, 13.83, 37.68], [3.21, 10.78, 37.68], [2.02, 12.3, 36.42], [2.02, 9.26, 36.42], [3.21, 13.83, 35.15], [0.82, 10.78, 35.15], [4.4, 12.3, 33.89], [4.41, 9.26, 33.89], [0.83, 13.82, 32.62], [3.22, 10.77, 32.61], [2.03, 12.3, 31.35], [2.02, 9.25, 31.34], [3.3, 13.84, 30.12], [0.78, 10.79, 30.08], [4.56, 12.42, 28.85], [4.25, 9.4, 28.78], [2.95, 11.53, 27.44], [2.78, 7.25, 49.24], [4.61, 5.98, 49.11], [4.17, 2.9, 49.11], [0.7, 7.66, 47.7], [3.26, 4.56, 47.83], [2.07, 6.16, 46.5], [1.96, 3.14, 46.52], [3.23, 7.73, 45.29], [0.85, 4.68, 45.23], [4.4, 6.21, 44.0], [4.41, 3.17, 44.0], [0.82, 7.74, 42.74], [3.21, 4.69, 42.74], [2.02, 6.21, 41.47], [2.02, 3.17, 41.48], [3.21, 7.74, 40.21], [0.82, 4.69, 40.21], [4.4, 6.21, 38.94], [4.41, 3.17, 38.95], [0.82, 7.74, 37.68], [3.21, 4.69, 37.68], [2.02, 6.21, 36.42], [2.02, 3.17, 36.42], [3.21, 7.74, 35.15], [0.82, 4.69, 35.15], [4.4, 6.21, 33.89], [4.41, 3.17, 33.89], [0.85, 7.74, 32.63], [3.22, 4.7, 32.64], [2.07, 6.24, 31.37], [1.96, 3.19, 31.45], [3.28, 7.75, 30.07], [0.71, 4.76, 30.25], [4.59, 6.3, 28.76], [4.31, 3.23, 28.99], [3.72, 4.7, 27.18], [2.78, 1.16, 49.24], [4.61, 18.17, 49.11], [4.17, 15.09, 49.11], [0.7, 1.56, 47.7], [3.26, 16.75, 47.83], [2.07, 0.07, 46.5], [1.96, 15.33, 46.52], [3.23, 1.64, 45.29], [0.85, 16.87, 45.23], [4.4, 0.12, 44.0], [4.41, 15.35, 44.0], [0.82, 1.64, 42.74], [3.21, 16.87, 42.74], [2.02, 0.12, 41.47], [2.02, 15.35, 41.48], [3.21, 1.64, 40.21], [0.82, 16.87, 40.21], [4.4, 0.12, 38.94], [4.41, 15.35, 38.95], [0.82, 1.64, 37.68], [3.21, 16.87, 37.68], [2.02, 0.12, 36.42], [2.02, 15.35, 36.42], [3.21, 1.64, 35.15], [0.82, 16.87, 35.15], [4.4, 0.12, 33.89], [4.41, 15.35, 33.89], [0.81, 1.64, 32.67], [3.21, 16.88, 32.62], [1.95, 0.11, 31.4], [2.02, 15.36, 31.36], [3.15, 1.63, 30.18], [0.77, 16.87, 30.11], [4.14, 0.02, 28.9], [4.49, 15.31, 28.81], [2.83, 16.63, 27.84]], "relaxed_positions_A": [[2.39, 4.94, 6.76], [0.0, 6.35, 7.12], [2.39, 8.93, 7.34], [2.39, 2.32, 7.6], [0.0, 3.67, 8.5], [0.0, 6.78, 9.99], [2.39, 8.21, 10.8], [2.39, 1.65, 11.06], [4.78, 4.23, 11.3], [2.39, 5.63, 12.14], [2.39, 8.68, 13.68], [2.39, 0.95, 14.51], [0.0, 3.52, 14.75], [2.39, 6.1, 14.99], [0.0, 7.5, 15.82], [2.39, 1.41, 17.37], [0.0, 2.82, 18.2], [2.39, 5.39, 18.44], [4.78, 7.97, 18.68], [0.0, 0.24, 19.51], [4.78, 3.29, 21.06], [2.39, 4.69, 21.89], [-0.02, 7.33, 22.15], [0.07, 0.68, 22.35], [2.47, 2.11, 23.06], [1.77, 5.02, 24.74], [4.17, 6.48, 25.36], [0.24, 18.42, 25.89], [2.71, 2.64, 25.82], [1.83, 3.07, 28.35], [0.0, 14.08, 6.76], [2.39, 15.48, 7.12], [0.0, 18.07, 7.34], [0.0, 11.46, 7.6], [2.39, 12.81, 8.5], [2.39, 15.92, 9.99], [0.0, 17.35, 10.8], [0.0, 10.79, 11.06], [2.39, 13.36, 11.3], [0.0, 14.77, 12.14], [4.78, 17.82, 13.68], [0.0, 10.09, 14.51], [2.39, 12.66, 14.75], [4.78, 15.24, 14.99], [2.39, 16.64, 15.82], [4.78, 10.55, 17.37], [2.39, 11.96, 18.2], [0.0, 14.53, 18.44], [2.39, 17.11, 18.68], [2.39, 9.38, 19.51], [2.39, 12.42, 21.06], [0.0, 13.83, 21.89], [2.42, 16.41, 22.09], [2.38, 9.87, 22.41], [-0.01, 11.2, 23.14], [-0.0, 14.27, 24.73], [2.38, 15.73, 25.44], [1.87, 8.38, 27.21], [0.59, 11.71, 26.01], [1.67, 14.06, 27.86], [2.79, 13.24, 49.31], [4.62, 11.98, 49.18], [4.19, 8.89, 49.18], [0.71, 13.65, 47.77], [3.28, 10.55, 47.9], [2.09, 12.15, 46.57], [1.98, 9.14, 46.59], [3.25, 13.72, 45.36], [0.86, 10.67, 45.3], [4.42, 12.2, 44.07], [4.42, 9.16, 44.07], [0.84, 13.73, 42.81], [3.23, 10.68, 42.81], [2.03, 12.2, 41.54], [2.03, 9.16, 41.55], [3.23, 13.73, 40.28], [0.84, 10.68, 40.28], [4.42, 12.2, 39.02], [4.42, 9.16, 39.02], [0.84, 13.73, 37.75], [3.23, 10.68, 37.75], [2.03, 12.2, 36.49], [2.03, 9.16, 36.49], [3.23, 13.73, 35.22], [0.84, 10.68, 35.23], [4.42, 12.2, 33.96], [4.42, 9.16, 33.96], [0.85, 13.73, 32.69], [3.22, 10.68, 32.68], [2.05, 12.2, 31.41], [2.03, 9.15, 31.41], [3.3, 13.76, 30.16], [0.76, 10.71, 30.16], [4.64, 12.36, 28.92], [4.25, 9.31, 28.88], [3.01, 11.8, 27.4], [2.79, 7.15, 49.31], [4.62, 5.88, 49.18], [4.19, 2.8, 49.18], [0.71, 7.56, 47.77], [3.28, 4.46, 47.9], [2.09, 6.06, 46.57], [1.98, 3.04, 46.59], [3.25, 7.63, 45.36], [0.86, 4.58, 45.3], [4.42, 6.11, 44.07], [4.42, 3.07, 44.07], [0.84, 7.63, 42.81], [3.23, 4.59, 42.81], [2.03, 6.11, 41.54], [2.03, 3.07, 41.55], [3.23, 7.63, 40.28], [0.84, 4.59, 40.28], [4.42, 6.11, 39.02], [4.42, 3.07, 39.02], [0.84, 7.63, 37.75], [3.23, 4.59, 37.75], [2.03, 6.11, 36.49], [2.03, 3.07, 36.49], [3.23, 7.63, 35.22], [0.84, 4.59, 35.23], [4.42, 6.11, 33.96], [4.42, 3.07, 33.96], [0.87, 7.64, 32.7], [3.23, 4.6, 32.71], [2.09, 6.14, 31.43], [1.98, 3.09, 31.49], [3.32, 7.64, 30.14], [0.72, 4.67, 30.3], [4.65, 6.23, 28.83], [4.31, 3.18, 29.0], [3.75, 4.71, 27.23], [2.79, 1.06, 49.31], [4.62, 18.07, 49.18], [4.19, 14.98, 49.18], [0.71, 1.46, 47.77], [3.28, 16.64, 47.9], [2.09, -0.03, 46.57], [1.98, 15.23, 46.59], [3.25, 1.54, 45.36], [0.86, 16.77, 45.3], [4.42, 0.02, 44.07], [4.42, 15.25, 44.07], [0.84, 1.54, 42.81], [3.23, 16.77, 42.81], [2.03, 0.02, 41.54], [2.03, 15.25, 41.55], [3.23, 1.54, 40.28], [0.84, 16.77, 40.28], [4.42, 0.02, 39.02], [4.42, 15.25, 39.02], [0.84, 1.54, 37.75], [3.23, 16.77, 37.75], [2.03, 0.02, 36.49], [2.03, 15.25, 36.49], [3.23, 1.54, 35.22], [0.84, 16.77, 35.23], [4.42, 0.02, 33.96], [4.42, 15.25, 33.96], [0.85, 1.54, 32.74], [3.22, 16.78, 32.69], [2.0, 0.02, 31.46], [2.02, 15.27, 31.43], [3.19, 1.55, 30.2], [0.76, 16.8, 30.21], [4.27, -0.01, 28.91], [4.44, 15.3, 28.92], [2.96, 16.6, 27.77]], "largest_force_eV_per_A": 0.059}, "notes_on_the_results": {"known_limit": "An outer plane is only partly filled on PtS(110) (which keeps Pt of a plane of Pt₂). Such a face's bare levels may be far from a real surface's, and so may the line-up where the crystals hardly bond. The comparison with measurements didn't count these among its partly filled polar planes. The crystals have begun to react or mix, which the values include, where atoms have lost at least half of their shortest bonds to their own crystal and are bonded to the other: 1 Mg of BaMg₂Sb₂ (from Sb to S) and 1 Pt of PtS (from S to Mg).", "warnings": ["The joined cell has next to no gap in r²SCAN, so the offsets depend on how the states there are filled.", "The joined cell has rearranged, moving an atom of Mg in BaMg₂Sb₂ by 2.5 Å, and another search could end elsewhere.", "Alone, the slab of PtS has rearranged, moving an atom of Pt by 1.3 Å. Its bare levels are that slab's, and the work is measured against it."]}, "run_times": ["structure search with the learned potential PET-MAD and D3 (168 atoms): 414 s on 16 vCPUs (AMD EPYC).", "r²SCAN+rVV10 potentials and edges of a bulk crystal in our DFT code, 2 runs (4 to 5 atoms): 6 to 8 s each on 16 vCPUs (AMD EPYC, Intel Xeon).", "HSE06 band edges of a bulk crystal in our DFT code, 2 runs (4 to 5 atoms): 8 s each on 16 vCPUs (AMD EPYC, Intel Xeon).", "r²SCAN+rVV10 relaxation of a slab in our DFT code, 3 runs (60 to 168 atoms): 93 to 1,056 s each on 16 vCPUs (AMD EPYC).", "r²SCAN+rVV10 single point of a slab in our DFT code, 3 runs (60 to 168 atoms): 107 to 430 s each on 16 vCPUs (AMD EPYC, Intel Xeon)."]}